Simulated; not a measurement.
{"material": "Fm-3m ThN(110) on I-42d CuAlS₂(110)", "family": "metals on semiconductors and insulators", "design": {"substrate": "CuAlS2", "film": "ThN", "fit": 1}, "method": "One abrupt interface between two stoichiometric slabs in vacuum, at 0 K, with the film strained to the substrate. Indices are on the axes of each space group's standard setting. Each crystal was relaxed beforehand in r²SCAN+rVV10 in VASP. The learned potential PET-MAD ranked its faces and endings, and with D3 chose the arrangement, and but for magnetic metals and some other magnets set the film's thinning and inner displacements and each slab's far face, which DFT holds as they are. r²SCAN+rVV10 in our DFT code (PAW, 480 eV, dipole correction) relaxed up to 6 Å on each side of the interface, and the same atoms of each slab alone, for up to three pairs of endings. The values are those of the pair with the highest work of separation less the cost of its two cuts, which is the potential's less what the bare slabs gain in DFT. Band edges are those of the unstrained bulk crystals in HSE06, plus any spin–orbit shift from r²SCAN in VASP, lined up by the atoms' potentials in each slab's middle, and followed to the interface along any field there.", "check_against_measurements": {"summary": "The barriers were compared with published measurements on 249 pairs, whatever face was measured and with a pair's two barriers related by its measured gap, and were 0.45 eV off for electrons and 0.53 for holes (root mean square), with the largest misses on wide gaps. Their differences between two substrates under one metal beat predicting none, though for electrons only narrowly without the gaps of over 5 eV, but those between two metals on one substrate didn't: they were 0.44 eV off against 0.38, though 70% of those measured at 0.2 eV or more had the right sign. The works were compared with those of 62 pairs, mostly from liquid drops on ceramics or glass and then raised by 28% (the median by which the solid metals' calculated surface energies exceed their liquids' measured surface tensions), and were 0.76 J/m² too high on average, most of all on nitrides, SiC and diamond, and their differences were worse than predicting none (1.04 against 0.54 J/m²). The dipole is unchecked. Where two metals' barriers were calculated to differ by 0.65 eV or more, the measured difference was typically a third of that, so a ranking of metals is the calculation's, and may not hold in real contacts. The 25 electron barriers that were calculated at 0.6 eV or less, with 1.5 eV or more for holes, were 0.5 eV too low on average. About a fifth of the library was added after this comparison: most of its magnets, ordered alloys and semimetals, every crystal of over 24 atoms, and those with Pr, Nd or a noble gas. Eleven electron barriers with those metals, seven of them Cr's, were then 0.77 eV off, or 0.43 without Cr on BN, which was 2.2 eV too low. Three more were stopped unfinished.", "properties": {"electron barrier": {"bar": "missed, with an error in a change of substrate of 0.63 eV, against a bar of 0.40 and 1.31 for predicting no change", "least_change_taken_as_resolved": "0.65 eV"}, "hole barrier": {"bar": "missed, with an error in a change of substrate of 0.80 eV, against a bar of 0.40 and 1.71 for predicting no change", "least_change_taken_as_resolved": "0.8 eV"}}, "failed": {"a barrier's change between two metals on one substrate": "an error of 0.44 eV, against a bar of 0.40 and 0.38 for predicting no change", "work of separation": "an error in a change of 1.04 J/m², against a bar of 0.45 and 0.54 for predicting no change"}}, "known_limit": "Against measurements of liquid metals on crystals with a gap, this method's works of separation did worse than predicting no change. They are those of ideal, clean faces, and can be many times the measured ones, above all on diamond, SiC and nitrides. Our DFT code often warns that a k-mesh, which is shifted off Γ, lacks the crystal's symmetry. For 107 bulk crystals with that warning, the HSE06 gaps were within 0.1 eV of VASP's. Its effect on the slabs is untested.", "warnings": ["Nothing tests how far the two crystals would react in time, or whether this interface could be grown. Other faces, endings or oxygen contents can give very different values."], "substrate": {"formula": "CuAlS2", "space_group": "I-42d", "lattice_lengths_A": [5.277, 5.277, 10.446], "face": "(110)", "cells_in_the_ending": 1, "outer_planes_before_relaxing": "CuAlS₂, CuAlS₂ at 1.9 Å", "on_the_relaxed_bare_face": "each element's outermost atom lies at a depth of 0.0 Å for S, 0.9 Å for Cu and 0.9 Å for Al", "hse06_gap_eV": 3.14, "r2scan_rvv10_gap_without_spin_orbit_coupling_eV": 2.24, "spin_orbit_coupling_included": true, "bare_ionisation_energy_eV": 6.41, "bare_electron_affinity_eV": 3.28}, "film": {"formula": "ThN", "space_group": "Fm-3m", "lattice_lengths_A": [5.16, 5.16, 5.16], "face": "(110)", "cells_in_the_ending": 1, "outer_planes_before_relaxing": "ThN, ThN at 1.8 Å", "on_the_relaxed_bare_face": "each element's outermost atom lies at a depth of 0.0 Å for Th and 0.3 Å for N", "note": "The lattice lengths are the unstrained crystal's, and the bare levels the strained film's.", "bare_work_function_eV": 3.14}, "fit": "2 cells of ThN(110) on 1 of CuAlS₂(110), with [1-12] along [1-11], in 39.0 Å² and 68 atoms; the film is strained by +2.3% and +1.2% in the plane and −1.5% along its normal", "values": {"electron_barrier_eV": 0.78, "hole_barrier_eV": 2.36, "work_of_separation_J_per_m2": 2.37, "shortest_distance_across_A": 1.82, "interface_dipole_eV": -0.92}, "standard_errors": {}, "definitions": {"electron_barrier_eV": "The substrate's conduction edge less the Fermi level.", "hole_barrier_eV": "The Fermi level less the substrate's valence edge.", "work_of_separation_J_per_m2": "The energy to part the interface into two relaxed slabs, with the film still strained.", "shortest_distance_across_A": "The shortest distance between an atom of the substrate and one of the film.", "interface_dipole_eV": "How far joining raises the film's levels against the substrate's, from where a common vacuum level puts them."}, "search": ["the learned potential PET-MAD, with D3's dispersion, relaxed 32 placings, and has a work of separation of 2.26 J/m² for this one", "CuAlS₂ ends, before relaxing and in one cell of its face, in CuAlS₂, CuAlS₂ at 1.9 Å", "ThN ends, before relaxing and in one cell of its face, in ThN, ThN at 1.8 Å"], "other_endings": [], "bonding": "shortest distance across 1.82 Å (N–Al, the film's atom first); contacts within 1.17 times their covalent radii and 0.7 Å of both atoms' shortest: N–Al 2.6 per nm² at 1.82 Å, N–Cu 2.6 per nm² at 1.95 Å, Th–S 10.3 per nm² at 2.92–3.01 Å", "structure": {"cell_A": [[6.419, 0.0, 0.0], [-2.081, 6.073, 0.0], [0.0, 0.0, 43.2]], "symbols": "S Cu Al S S Cu Al S S Cu Al S S Cu Al S S Cu Al S S Cu Al S S Cu Al S S Cu Al S S Cu Al S S Cu Al S Th N Th N Th N Th N Th N Th N Th N Th N Th N Th N Th N Th N Th N Th N", "substrate_atoms": 40, "positions_from_the_learned_potential_A": [[-1.0, 5.33, 6.86], [2.86, 0.17, 7.78], [5.09, 3.42, 7.79], [3.22, 2.35, 7.24], [0.04, 2.18, 9.05], [-1.89, 5.83, 8.89], [2.13, 3.02, 9.07], [2.25, 5.28, 9.14], [3.21, 2.27, 10.93], [5.38, 3.02, 10.89], [3.23, 0.01, 10.93], [-0.98, 5.32, 10.96], [2.21, 5.33, 12.78], [2.17, 3.04, 12.8], [6.42, 0.0, 12.8], [0.01, 2.26, 12.83], [-1.03, 5.29, 14.65], [3.21, 0.0, 14.67], [5.38, 3.04, 14.67], [3.25, 2.3, 14.7], [0.04, 2.3, 16.51], [6.42, 0.0, 16.54], [2.17, 3.04, 16.54], [2.18, 5.29, 16.56], [3.22, 2.26, 18.38], [5.38, 3.04, 18.4], [3.21, 0.0, 18.4], [-1.0, 5.33, 18.43], [2.21, 5.31, 20.23], [2.21, 3.01, 20.28], [6.41, 0.02, 20.24], [0.04, 2.27, 20.25], [-1.04, 5.31, 22.12], [3.17, 0.02, 22.03], [-1.03, 3.06, 22.04], [3.28, 2.28, 22.2], [0.1, 2.34, 23.86], [4.47, 5.68, 24.14], [2.34, 3.03, 24.13], [2.13, 5.31, 23.9], [0.36, 4.38, 36.34], [2.48, 2.86, 36.1], [1.39, 1.34, 34.71], [-0.73, 2.86, 34.82], [0.35, 4.38, 32.85], [2.48, 2.86, 32.83], [1.39, 1.34, 31.13], [-0.74, 2.86, 31.13], [0.34, 4.38, 29.39], [2.47, 2.86, 29.36], [1.4, 1.35, 27.6], [-0.76, 2.87, 27.47], [0.22, 4.47, 25.92], [2.69, 2.68, 25.89], [4.61, 1.34, 36.34], [-1.77, 5.9, 36.1], [3.56, 4.38, 34.71], [1.44, 5.9, 34.82], [4.6, 1.34, 32.85], [-1.77, 5.9, 32.83], [3.56, 4.38, 31.13], [1.43, 5.9, 31.13], [4.6, 1.34, 29.39], [-1.79, 5.9, 29.35], [3.54, 4.34, 27.6], [1.43, 5.92, 27.47], [4.67, 1.28, 25.9], [-1.7, 5.84, 26.08]], "relaxed_positions_A": [[-1.0, 5.33, 6.86], [2.86, 0.17, 7.78], [5.09, 3.42, 7.79], [3.22, 2.35, 7.24], [0.04, 2.18, 9.05], [-1.89, 5.83, 8.89], [2.13, 3.02, 9.07], [2.25, 5.28, 9.14], [3.21, 2.27, 10.93], [5.38, 3.02, 10.89], [3.23, 0.01, 10.93], [-0.98, 5.32, 10.96], [2.21, 5.33, 12.78], [2.17, 3.04, 12.8], [6.42, 0.0, 12.8], [0.01, 2.26, 12.83], [-1.03, 5.29, 14.65], [3.21, 0.0, 14.67], [5.38, 3.04, 14.67], [3.25, 2.3, 14.7], [0.04, 2.3, 16.51], [6.42, 0.0, 16.54], [2.17, 3.04, 16.54], [2.18, 5.29, 16.56], [3.22, 2.26, 18.38], [5.38, 3.04, 18.4], [3.21, 0.0, 18.4], [-1.0, 5.33, 18.43], [2.22, 5.31, 20.22], [2.2, 3.02, 20.31], [6.41, 0.02, 20.27], [0.03, 2.27, 20.26], [-1.03, 5.31, 22.13], [3.21, 0.01, 22.05], [-1.02, 3.05, 22.09], [3.28, 2.29, 22.21], [0.11, 2.31, 23.87], [4.52, 5.75, 24.15], [2.34, 3.05, 24.14], [2.14, 5.3, 23.91], [0.36, 4.35, 36.49], [2.48, 2.83, 36.26], [1.4, 1.31, 34.87], [-0.73, 2.83, 34.98], [0.35, 4.35, 33.01], [2.48, 2.84, 32.99], [1.39, 1.32, 31.29], [-0.74, 2.84, 31.29], [0.35, 4.36, 29.47], [2.47, 2.84, 29.5], [1.4, 1.35, 27.7], [-0.8, 2.85, 27.6], [0.26, 4.43, 26.01], [2.67, 2.69, 25.89], [4.61, 1.31, 36.49], [-1.77, 5.87, 36.26], [3.56, 4.35, 34.87], [1.44, 5.87, 34.98], [4.6, 1.31, 33.01], [-1.77, 5.87, 32.99], [3.56, 4.35, 31.29], [1.43, 5.87, 31.29], [4.6, 1.32, 29.47], [-1.8, 5.89, 29.47], [3.54, 4.33, 27.71], [1.4, 5.93, 27.6], [4.68, 1.25, 25.97], [-1.69, 5.82, 26.09]], "largest_force_eV_per_A": 0.071}, "run_times": ["structure search with the learned potential PET-MAD and D3 (68 atoms): 101 s on 16 vCPUs (Intel Xeon).", "r²SCAN+rVV10 potentials and edges of a bulk crystal in our DFT code (8 atoms): 6 s on 16 vCPUs (AMD EPYC).", "HSE06 band edges of a bulk crystal in our DFT code (8 atoms): 15 s on 16 vCPUs (AMD EPYC).", "r²SCAN+rVV10 relaxation of a slab in our DFT code, 2 runs (28 to 68 atoms): 197 to 1,288 s each on 16 vCPUs (AMD EPYC, Intel Xeon).", "r²SCAN+rVV10 single point of a slab in our DFT code, 2 runs (28 to 68 atoms): 87 to 514 s each on 16 vCPUs (AMD EPYC).", "r²SCAN+rVV10 relaxation of a slab in our DFT code (40 atoms): 58 s on 16 vCPUs (AMD EPYC).", "r²SCAN+rVV10 single point of a slab in our DFT code (40 atoms): 51 s on 16 vCPUs (AMD EPYC)."]}